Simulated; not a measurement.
{"material": "amorphous Si₅₀Y₄₁Al₉ oxide", "family": "silicate, aluminate and oxynitride glasses", "design": {"Al": 9, "Mg": 0, "Sr": 0, "La": 0, "Y": 41, "Sc": 0, "Ta": 0, "Ti": 0, "nitrogen": 0}, "nominal_atomic_percent": {"Si": 18.18, "Y": 14.91, "Al": 3.27, "O": 63.64}, "method": "One small cell of this glass, which a learned potential quenched from the melt. r²SCAN in the DFT code relaxed the atoms without spin, in a cell whose volume the potential had set, and HSE06 was run on the result. A gap lies between a cell's highest filled and lowest empty levels at Γ, so tail and defect states count. The formation energy is from the elements' crystals and O₂ and N₂ molecules, with no correction. The quench is many orders of magnitude faster than any real melt's, and the glass has no hydrogen or pores, so a deposited film may be denser or lighter. This composition may crystallise or unmix when it is really melted.", "check_against_measurements": "None of these values has been checked against measurements.", "atoms_in_the_cell": {"Al": 3, "O": 49, "Si": 14, "Y": 11}, "shows_crystalline_order": false, "formation_energy_ev_per_atom": -3.296, "r2scan_gap_ev": 4.695, "hse06_gap_ev": 5.72, "relaxation": {"converged": true, "steps": 6, "energy_change_ev": -0.094, "largest_force_left_ev_per_angstrom": 0.053}, "structure_from_the_learned_potential": {"cubic_cell_side_angstrom": 10.122, "positions_angstrom": {"Al": [[6.983, 4.922, 8.349], [4.743, 6.604, 2.19], [8.78, 0.339, 5.708]], "O": [[0.568, 2.952, 0.684], [3.325, 3.077, 0.448], [8.406, 7.762, 10.092], [4.903, 9.394, 5.371], [4.77, 9.979, 2.727], [7.188, 4.178, 4.361], [9.508, 3.54, 5.62], [3.929, 7.601, 3.429], [4.226, 5.396, 8.897], [5.99, 7.437, 1.293], [9.697, 6.825, 7.544], [9.352, 3.231, 3.005], [1.719, 5.609, 4.865], [7.028, 6.696, 7.712], [3.347, 4.003, 6.631], [7.896, 4.862, 0.008], [5.999, 3.503, 9.573], [5.143, 1.45, 0.74], [8.274, 7.395, 2.65], [6.797, 3.224, 2.025], [5.187, 5.15, 2.905], [2.587, 9.783, 4.017], [1.827, 6.384, 8.882], [2.168, 9.083, 6.524], [6.116, 9.676, 8.723], [0.063, 0.184, 2.009], [8.08, 1.979, 0.227], [0.739, 2.921, 7.614], [2.506, 0.229, 0.849], [7.974, 1.717, 4.619], [0.569, 5.274, 1.856], [8.323, 9.472, 4.241], [3.975, 6.587, 6.626], [7.277, 9.598, 1.245], [4.939, 2.743, 3.955], [3.375, 6.444, 1.086], [8.362, 4.033, 7.826], [0.273, 7.782, 4.316], [0.385, 0.649, 5.379], [1.828, 3.138, 3.09], [8.308, 9.047, 6.95], [0.376, 0.05, 9.526], [0.996, 8.011, 1.058], [4.091, 1.935, 8.381], [8.105, 7.044, 5.313], [3.952, 8.011, 9.157], [5.745, 4.395, 7.105], [8.618, 1.453, 7.201], [2.804, 1.538, 5.715]], "Si": [[0.609, 3.658, 2.108], [4.146, 9.156, 3.961], [8.483, 3.237, 4.405], [4.296, 5.143, 7.268], [8.32, 7.378, 6.91], [1.92, 0.158, 5.478], [5.96, 3.842, 3.315], [3.285, 6.579, 9.572], [7.335, 3.387, 0.467], [8.809, 7.93, 4.119], [9.303, 2.942, 7.205], [4.647, 2.548, 9.783], [0.981, 9.638, 0.862], [7.542, 7.983, 1.31]], "Y": [[9.98, 6.279, 9.949], [1.731, 1.953, 9.332], [1.664, 3.505, 5.346], [4.763, 2.316, 6.274], [3.477, 1.719, 2.359], [8.312, 0.98, 2.434], [8.217, 0.028, 9.096], [5.224, 8.345, 7.285], [1.588, 7.005, 6.528], [1.675, 6.835, 2.962], [4.959, 9.444, 0.465]]}}, "structure_relaxed_by_dft": {"cubic_cell_side_angstrom": 10.122, "positions_angstrom": {"Al": [[6.99, 4.934, 8.346], [4.752, 6.609, 2.196], [8.789, 0.335, 5.699]], "O": [[0.57, 2.94, 0.688], [3.303, 3.072, 0.441], [8.408, 7.759, 10.094], [4.913, 9.401, 5.366], [4.771, 9.988, 2.726], [7.21, 4.204, 4.343], [9.508, 3.554, 5.598], [3.937, 7.608, 3.433], [4.251, 5.385, 8.889], [5.996, 7.445, 1.295], [9.694, 6.823, 7.579], [9.354, 3.226, 2.987], [1.726, 5.628, 4.897], [7.023, 6.713, 7.721], [3.369, 3.989, 6.621], [7.844, 4.858, 10.116], [5.969, 3.458, 9.552], [5.112, 1.442, 0.748], [8.292, 7.417, 2.647], [6.779, 3.237, 2.021], [5.178, 5.151, 2.915], [2.587, 9.766, 4.012], [1.851, 6.367, 8.893], [2.202, 9.108, 6.537], [6.087, 9.704, 8.707], [0.071, 0.163, 2.043], [8.069, 1.983, 0.238], [0.729, 2.931, 7.603], [2.486, 0.227, 0.845], [7.99, 1.722, 4.6], [0.569, 5.278, 1.863], [8.309, 9.463, 4.253], [3.955, 6.581, 6.637], [7.29, 9.597, 1.217], [4.968, 2.75, 3.97], [3.392, 6.438, 1.083], [8.361, 4.04, 7.81], [0.278, 7.798, 4.328], [0.393, 0.629, 5.39], [1.819, 3.147, 3.094], [8.31, 9.04, 6.967], [0.352, 0.044, 9.548], [0.998, 8.003, 1.057], [4.071, 1.902, 8.388], [8.121, 7.041, 5.329], [3.967, 7.998, 9.149], [5.761, 4.405, 7.093], [8.605, 1.468, 7.181], [2.807, 1.545, 5.673]], "Si": [[0.619, 3.66, 2.1], [4.153, 9.164, 3.957], [8.493, 3.24, 4.38], [4.311, 5.14, 7.257], [8.322, 7.374, 6.924], [1.929, 0.155, 5.465], [5.97, 3.856, 3.324], [3.313, 6.568, 9.572], [7.294, 3.378, 0.456], [8.81, 7.929, 4.124], [9.299, 2.955, 7.18], [4.615, 2.523, 9.784], [0.968, 9.631, 0.871], [7.545, 7.986, 1.313]], "Y": [[10.015, 6.309, 9.967], [1.71, 1.926, 9.331], [1.662, 3.537, 5.339], [4.743, 2.278, 6.283], [3.473, 1.709, 2.361], [8.325, 0.962, 2.43], [8.202, 0.028, 9.086], [5.214, 8.336, 7.275], [1.592, 7.039, 6.573], [1.68, 6.833, 2.992], [4.949, 9.443, 0.456]]}}, "run_times": ["a learned potential's quench at 7 K/ps in LAMMPS, 4 melts to a run, 4 runs (396 to 399 atoms): 3,747 to 5,920 s each on 4 vCPUs (AMD EPYC).", "a learned potential's quench of 6 small cells in LAMMPS (80 atoms): 313 s on 4 vCPUs (AMD EPYC).", "r²SCAN relaxation, 6 runs (77 to 80 atoms): 24 to 135 s each on 16 vCPUs (Intel Xeon).", "r²SCAN single point, 6 runs (77 to 80 atoms): 5 to 13 s each on 16 vCPUs (Intel Xeon).", "HSE06 single point, 6 runs (77 to 80 atoms): 16 to 34 s each on 16 vCPUs (Intel Xeon)."]}